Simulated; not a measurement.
{"formula": "Zr6BBi2", "space_group": "P-62m", "property": "orbital make-up of the electronic states", "method": {"name": "r²SCAN, with Löwdin's projections of the states", "program": "our DFT code", "known_error": "In our tests on 61 crystals, our DFT code and VASP agreed within 0.05 eV on a centre and 1 point on a share nine times in ten, but another choice of orbitals often changes a share by 10 to 60% of itself, and typically moves a centre by 0.1 eV, or by 0.3 for an early metal's d and 0.7 for a metal's p."}, "notes": ["Our DFT code projects the states on free atoms' orbitals, made orthogonal by Löwdin's method, and our own script averages over energy, so counts and shares are approximate.", "A shell's centre is the mean energy of the middle 80% of its filled states, over all its element's atoms, and its marks are the means around their 10% and 90% points. Its count includes its share of the bonds, so a formally empty shell has one too.", "Energies are from the Fermi level, and states are counted down to −17 eV. A shell may have gaps between its marks, so its centre is a mean and needn't be a level. Weight in a distant band can pull a mark far out, and the centre too.", "Densities of states are of both spins, and are converged to about 5%, except beside narrow peaks and in dips. Those at the Fermi level are averaged over about 0.1 eV, so beside a steep edge they take in its tail.", "The rest of the states lies in shells that aren't named, such as most elements' outer s, or in no orbital, as between the atoms. Most metals' empty p shells aren't projected on, so their neighbours' counts and shares take in part of that weight.", "These states are calculated without spin–orbit coupling, which would split Bi 6p."], "values": {"filled_shells": {"Zr 4d": {"electrons_per_atom": 3.1, "centre_eV": -1.72, "lower_mark_eV": -4.7, "upper_mark_eV": -0.5}, "B 2p": {"electrons_per_atom": 2.6, "centre_eV": -2.33, "lower_mark_eV": -3.4, "upper_mark_eV": -1.3}, "Bi 6s": {"electrons_per_atom": 1.6, "centre_eV": -11.88, "lower_mark_eV": -12.4, "upper_mark_eV": -10.3}, "Bi 6p": {"electrons_per_atom": 3.6, "centre_eV": -3.61, "lower_mark_eV": -5.0, "upper_mark_eV": -1.7}}, "states_at_the_fermi_level_per_eV_per_atom": 0.32, "mean_states_per_eV_per_atom_in_ranges_from_the_fermi_level": {"−1.5 to 0 eV": 0.92, "−0.3 to 0 eV": 0.45, "0 to 0.3 eV": 0.27, "0 to 1.5 eV": 0.72}, "shares_at_the_fermi_level_percent": {"Zr 4d": 86, "Bi 6p": 8, "B 2p": 2, "the rest": 4}, "states_at_the_fermi_level_per_eV_per_atom_of_its_element": {"Zr 4d": 0.42, "B 2p": 0.057, "Bi 6s": 0.003, "Bi 6p": 0.12}}, "structure": {"cell": {"a": 7.646, "c": 3.809}, "sites": [["Zr", "3f", 0.3825, 0, 0], ["Zr", "3g", 0.7737, 0, 0.5], ["B", "1a", 0, 0, 0], ["Bi", "2d", "1/3", "2/3", 0.5]], "relaxed_in": "r²SCAN", "starting_structure": "a guess, made by putting other elements into another crystal's structure, and relaxing or resizing it with learned potentials"}, "ground_state": {"method": "r²SCAN", "program": "our DFT code", "energy_above_hull_meV_per_atom": 0, "magnetic_order": "none"}, "notes_on_the_results": {"notes": ["Within 1.5 eV of the Fermi level the density of states, per eV and atom and averaged over about 0.1 eV, is highest (1.80) at −0.90 eV. It stays above half of that from −1.23 to −0.63 eV. Within 1.5 eV of the Fermi level it is lowest (0.24) at +0.10 eV."]}, "run_times": {"this_property": ["Our DFT code, r²SCAN single point with density of states (9 atoms, 324 k-points, 1,700-point k-mesh for the density of states): 28 s on 16 vCPUs (AMD EPYC)."]}}